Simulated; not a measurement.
{"series": "Ta clusters on monolayer WS₂", "what_changes": "the number of atoms", "about": "These values are gathered from the members' own records, and the series may have further members that aren't given here. A pair of members is compared in the methods that have both. The methods disagree on it if two put it in opposite orders, each by more than any stated margin, and it's otherwise too close to tell if one is within that margin. Signs are counted likewise. A percentage is null where the mean size is within the margin. Agreement between methods doesn't show that they're right.", "quantities": [{"quantity": "heaped less flat, for the whole cluster (positive if flat is lower), in eV", "methods_and_checks": ["Slab DFT in our DFT code, on the lowest flat and heaped clusters that a search with learned potentials and DFT found. Each semilocal method relaxed those, and any hybrid's or VASP's values are single points. A positive binding is a gain. One that breaks or much stretches a bond of the slab counts as reacted, and is used only where no other was found, or where most clusters react. A cluster is heaped if an atom sits on top of others, or stands over 1.2 Å above one and clearly further from the slab, so an upright one counts. Any other is called flat, and can be tilted, puckered or even three-dimensional. Either may be a saddle. This method missed our own marks against measurements. In r²SCAN+rVV10, dimers' binding on metals had a median error of 47% (0.09 eV; always guessing the measured median gives 34%), too strong in 6 of 14, with the right sign in 10 of 11 changes over 0.1 eV. Lone atoms' binding, nearly all on metals, had a median error of 26% (0.53 eV; always guessing the measured median gives 15%), too strong in 21 of 26, with the right sign in 48 of 62 changes over 0.1 eV. Whether the flat cluster of six is the lower gave the observed wetting in 50 of 59 pairs, and wrongly said 'wets' in 9 and 'does not wet' in 0, while guessing that metals alone are wetted gets 50. No nitride, silica or passivated face was among these. The search can miss a form's lowest cluster, and the slab, its mesh or a sheet's cell can be too small. A search of twice the effort from another seed, on 25 random pairs whose surface mostly stays intact, ended over 0.1 eV lower for 8 of 129 structures and as much higher for 1 (by at most 1.2 eV, or 11% of that one's binding against free atoms). It found 6 forms that the first hadn't, and missed 3. With a denser mesh (and a metal one layer thicker) or a wider sheet, the binding per atom of 12 clusters of four against free atoms moved by at most 0.09 eV (2%). Heaped less flat moved by at most 0.11 eV (10% of its mean size), but for one case whose new search missed the lowest heap, by 2.0 eV."], "members": [{"member": "3 atoms", "note": "A reacted structure lies 4.0 eV lower in r²SCAN+rVV10. Its own record lists doubts.", "r²SCAN+rVV10": 1.4, "PBEsol": 1.44, "rev-vdW-DF2": 1.07}, {"member": "4 atoms", "note": "A reacted structure lies 4.2 eV lower in r²SCAN+rVV10. Its own record lists doubts.", "r²SCAN+rVV10": -1.61, "PBEsol": -1.58, "rev-vdW-DF2": -1.3, "HSE06+D3(BJ)": -1.78}, {"member": "5 atoms", "note": "Its flat form's atoms differ in height by 0.8 Å, so that form isn't a level layer. Its own record lists doubts.", "r²SCAN+rVV10": -1.96, "PBEsol": -2.05, "rev-vdW-DF2": -2.04}, {"member": "6 atoms", "note": "Its flat form's atoms differ in height by 0.9 Å, so that form isn't a level layer. A reacted structure lies 1.4 eV lower in r²SCAN+rVV10. Its own record lists doubts.", "r²SCAN+rVV10": -4.04, "PBEsol": -4.09, "rev-vdW-DF2": -3.98, "HSE06+D3(BJ)": -3.7}], "agreement": {"margin": 0.05, "all methods": {"on_each_member's_sign": {"agree": 4, "disagree": 0}, "on_each_pair's_order": {"agree": 6, "disagree": 0}}, "PBEsol against r²SCAN+rVV10": {"on_each_member's_sign": {"agree": 4, "disagree": 0}, "on_each_pair's_order": {"agree": 6, "disagree": 0}, "mean_difference": -0.0175, "mean_absolute_difference_as_percent_of_the_mean_size": 2.3, "mean_absolute_difference_in_changes_between_members_as_percent_of_their_mean_size": 2.8}, "rev-vdW-DF2 against r²SCAN+rVV10": {"on_each_member's_sign": {"agree": 4, "disagree": 0}, "on_each_pair's_order": {"agree": 6, "disagree": 0}, "mean_difference": -0.01, "mean_absolute_difference_as_percent_of_the_mean_size": 8.7, "mean_absolute_difference_in_changes_between_members_as_percent_of_their_mean_size": 12.4}, "HSE06+D3(BJ) against r²SCAN+rVV10": {"on_each_member's_sign": {"agree": 2, "disagree": 0}, "on_each_pair's_order": {"agree": 1, "disagree": 0}, "mean_difference": 0.085, "mean_absolute_difference_as_percent_of_the_mean_size": 9.0, "mean_absolute_difference_in_changes_between_members_as_percent_of_their_mean_size": 21.0}}}, {"quantity": "energy per atom over the bulk metal, in eV", "methods_and_checks": ["Slab DFT in our DFT code, on the lowest flat and heaped clusters that a search with learned potentials and DFT found. Each semilocal method relaxed those, and any hybrid's or VASP's values are single points. A positive binding is a gain. One that breaks or much stretches a bond of the slab counts as reacted, and is used only where no other was found, or where most clusters react. A cluster is heaped if an atom sits on top of others, or stands over 1.2 Å above one and clearly further from the slab, so an upright one counts. Any other is called flat, and can be tilted, puckered or even three-dimensional. Either may be a saddle. This method missed our own marks against measurements. In r²SCAN+rVV10, dimers' binding on metals had a median error of 47% (0.09 eV; always guessing the measured median gives 34%), too strong in 6 of 14, with the right sign in 10 of 11 changes over 0.1 eV. Lone atoms' binding, nearly all on metals, had a median error of 26% (0.53 eV; always guessing the measured median gives 15%), too strong in 21 of 26, with the right sign in 48 of 62 changes over 0.1 eV. Whether the flat cluster of six is the lower gave the observed wetting in 50 of 59 pairs, and wrongly said 'wets' in 9 and 'does not wet' in 0, while guessing that metals alone are wetted gets 50. No nitride, silica or passivated face was among these. The search can miss a form's lowest cluster, and the slab, its mesh or a sheet's cell can be too small. A search of twice the effort from another seed, on 25 random pairs whose surface mostly stays intact, ended over 0.1 eV lower for 8 of 129 structures and as much higher for 1 (by at most 1.2 eV, or 11% of that one's binding against free atoms). It found 6 forms that the first hadn't, and missed 3. With a denser mesh (and a metal one layer thicker) or a wider sheet, the binding per atom of 12 clusters of four against free atoms moved by at most 0.09 eV (2%). Heaped less flat moved by at most 0.11 eV (10% of its mean size), but for one case whose new search missed the lowest heap, by 2.0 eV."], "members": [{"member": "3 atoms", "note": "A reacted structure lies 4.0 eV lower in r²SCAN+rVV10. Its own record lists doubts.", "r²SCAN+rVV10": 3.6, "PBEsol": 3.48, "rev-vdW-DF2": 3.47}, {"member": "4 atoms", "note": "A reacted structure lies 4.2 eV lower in r²SCAN+rVV10. Its own record lists doubts.", "r²SCAN+rVV10": 3.21, "PBEsol": 3.09, "rev-vdW-DF2": 3.04}, {"member": "5 atoms", "note": "Its flat form's atoms differ in height by 0.8 Å, so that form isn't a level layer. Its own record lists doubts.", "r²SCAN+rVV10": 3.05, "PBEsol": 2.89, "rev-vdW-DF2": 2.81}, {"member": "6 atoms", "note": "Its flat form's atoms differ in height by 0.9 Å, so that form isn't a level layer. A reacted structure lies 1.4 eV lower in r²SCAN+rVV10. Its own record lists doubts.", "r²SCAN+rVV10": 2.73, "PBEsol": 2.6, "rev-vdW-DF2": 2.52}], "agreement": {"margin": 0.04, "all methods": {"on_each_member's_sign": {"agree": 4, "disagree": 0}, "on_each_pair's_order": {"agree": 6, "disagree": 0}}, "PBEsol against r²SCAN+rVV10": {"on_each_member's_sign": {"agree": 4, "disagree": 0}, "on_each_pair's_order": {"agree": 6, "disagree": 0}, "mean_difference": -0.132, "mean_absolute_difference_as_percent_of_the_mean_size": 4.2, "mean_absolute_difference_in_changes_between_members_as_percent_of_their_mean_size": 4.7}, "rev-vdW-DF2 against r²SCAN+rVV10": {"on_each_member's_sign": {"agree": 4, "disagree": 0}, "on_each_pair's_order": {"agree": 6, "disagree": 0}, "mean_difference": -0.187, "mean_absolute_difference_as_percent_of_the_mean_size": 6.0, "mean_absolute_difference_in_changes_between_members_as_percent_of_their_mean_size": 13.4}}}, {"quantity": "binding of the last atom, against a lone adatom, in eV", "methods_and_checks": ["Slab DFT in our DFT code, on the lowest flat and heaped clusters that a search with learned potentials and DFT found. Each semilocal method relaxed those, and any hybrid's or VASP's values are single points. A positive binding is a gain. One that breaks or much stretches a bond of the slab counts as reacted, and is used only where no other was found, or where most clusters react. A cluster is heaped if an atom sits on top of others, or stands over 1.2 Å above one and clearly further from the slab, so an upright one counts. Any other is called flat, and can be tilted, puckered or even three-dimensional. Either may be a saddle. This method missed our own marks against measurements. In r²SCAN+rVV10, dimers' binding on metals had a median error of 47% (0.09 eV; always guessing the measured median gives 34%), too strong in 6 of 14, with the right sign in 10 of 11 changes over 0.1 eV. Lone atoms' binding, nearly all on metals, had a median error of 26% (0.53 eV; always guessing the measured median gives 15%), too strong in 21 of 26, with the right sign in 48 of 62 changes over 0.1 eV. Whether the flat cluster of six is the lower gave the observed wetting in 50 of 59 pairs, and wrongly said 'wets' in 9 and 'does not wet' in 0, while guessing that metals alone are wetted gets 50. No nitride, silica or passivated face was among these. The search can miss a form's lowest cluster, and the slab, its mesh or a sheet's cell can be too small. A search of twice the effort from another seed, on 25 random pairs whose surface mostly stays intact, ended over 0.1 eV lower for 8 of 129 structures and as much higher for 1 (by at most 1.2 eV, or 11% of that one's binding against free atoms). It found 6 forms that the first hadn't, and missed 3. With a denser mesh (and a metal one layer thicker) or a wider sheet, the binding per atom of 12 clusters of four against free atoms moved by at most 0.09 eV (2%). Heaped less flat moved by at most 0.11 eV (10% of its mean size), but for one case whose new search missed the lowest heap, by 2.0 eV."], "members": [{"member": "4 atoms", "note": "A reacted structure lies 4.2 eV lower in r²SCAN+rVV10. Its own record lists doubts.", "r²SCAN+rVV10": 3.91}, {"member": "5 atoms", "note": "Its flat form's atoms differ in height by 0.8 Å, so that form isn't a level layer. Its own record lists doubts.", "r²SCAN+rVV10": 3.56}, {"member": "6 atoms", "note": "Its flat form's atoms differ in height by 0.9 Å, so that form isn't a level layer. A reacted structure lies 1.4 eV lower in r²SCAN+rVV10. Its own record lists doubts.", "r²SCAN+rVV10": 4.82}]}]}